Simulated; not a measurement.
{"series": "Adsorption of SiCl4 on rutile TiO₂(110)", "what_changes": "how the surface is ended", "about": "These values are gathered from the members' own records, and the series may have further members that aren't given here. A pair of members is compared in the methods that have both. The methods disagree on it if two put it in opposite orders, each by more than any stated margin, and it's otherwise too close to tell if one is within that margin. Signs are counted likewise. A percentage is null where the mean size is within the margin. Agreement between methods doesn't show that they're right.", "quantities": [{"quantity": "adsorption energy, in eV", "methods_and_checks": ["Plane-wave PAW DFT, with one adsorbate in a periodic slab's cell. A learned potential proposed the poses, r²SCAN+rVV10 relaxed the best, and the other functionals took its lowest structure, which they relaxed again on metals and left as it was elsewhere, so another form may be lower in them. Each value is for the lowest structure found in which the adsorbate stays whole, counted from the clean slab and the free adsorbate, and is negative for binding. A member that reacted in every start, or in effect in its lowest structure, is missing. Reactions weren't searched for and no barrier was calculated, so a member with no remark on a lower product may be only metastable too. Members can also differ in their cell, as each one's coverage shows, and unlike surfaces in their slab's thickness and in how fully they're ended."], "members": [{"member": "bare rutile TiO₂(110)", "note": "0.9 per nm²; Cl bonded to the surface's Ti at 2.95 Å; the search also met a lower product of a reaction, at -2.05 eV in r²SCAN+rVV10; its class is unchecked against measurements", "r²SCAN+rVV10": -0.73, "rev-vdW-DF2": -0.58, "RPBE-D3": -0.57, "HSE06-D3": -0.93, "ωB97M-V": -0.79}, {"member": "chlorinated rutile TiO₂(110), with 2.6 terminal Cl and 2.6 bridging Cl per nm²", "note": "0.9 per nm²; Cl partly bonded to the surface's Ti at 3.10 Å; its class is unchecked against measurements", "r²SCAN+rVV10": -0.55, "rev-vdW-DF2": -0.46, "RPBE-D3": -0.46, "HSE06-D3": -0.74, "ωB97M-V": -0.63}, {"member": "fluorinated rutile TiO₂(110), with 5.2 terminal F and 5.2 bridging F per nm²", "note": "0.9 per nm²; no bond to the surface; counted from a metastable form of the clean slab; its class is unchecked against measurements", "r²SCAN+rVV10": -0.38, "rev-vdW-DF2": -0.3, "RPBE-D3": -0.36, "HSE06-D3": -0.53, "ωB97M-V": -0.4}], "agreement": {"margin": 0.05, "all methods": {"on_each_member's_sign": {"agree": 3, "disagree": 0}, "on_each_pair's_order": {"agree": 3, "disagree": 0}}, "rev-vdW-DF2 against r²SCAN+rVV10": {"on_each_member's_sign": {"agree": 3, "disagree": 0}, "on_each_pair's_order": {"agree": 3, "disagree": 0}, "mean_difference": 0.107, "mean_absolute_difference_as_percent_of_the_mean_size": 19.3, "mean_absolute_difference_in_changes_between_members_as_percent_of_their_mean_size": 20.0}, "RPBE-D3 against r²SCAN+rVV10": {"on_each_member's_sign": {"agree": 3, "disagree": 0}, "on_each_pair's_order": {"agree": 3, "disagree": 0}, "mean_difference": 0.09, "mean_absolute_difference_as_percent_of_the_mean_size": 16.3, "mean_absolute_difference_in_changes_between_members_as_percent_of_their_mean_size": 40.0}, "HSE06-D3 against r²SCAN+rVV10": {"on_each_member's_sign": {"agree": 3, "disagree": 0}, "on_each_pair's_order": {"agree": 3, "disagree": 0}, "mean_difference": -0.18, "mean_absolute_difference_as_percent_of_the_mean_size": 32.5, "mean_absolute_difference_in_changes_between_members_as_percent_of_their_mean_size": 14.3}, "ωB97M-V against r²SCAN+rVV10": {"on_each_member's_sign": {"agree": 3, "disagree": 0}, "on_each_pair's_order": {"agree": 3, "disagree": 0}, "mean_difference": -0.0533, "mean_absolute_difference_as_percent_of_the_mean_size": 9.6, "mean_absolute_difference_in_changes_between_members_as_percent_of_their_mean_size": 17.1}}}]}